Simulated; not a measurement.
{"formula": "Sr3YIrO6", "space_group": "R-3c", "property": "elastic stiffness", "method": {"name": "r²SCAN, from the stresses under strains of about 1% with the atoms relaxed, at 0 K", "program": "dft", "known_error": "In our tests of r²SCAN on semiconductors and insulators without moments, the bulk modulus was typically 6% from the measured one (167 crystals), and the shear modulus 4%, mostly too high (57)."}, "notes": ["The constants are the independent ones, in Voigt's notation, with x along a and y in the plane of a and b.", "The first three moduli are a polycrystal's, as Hill's means of Reuss's and Voigt's bounds, and they give the sound speeds and the Debye temperature. The hydrostatic bulk modulus is a single crystal's, in the limit of zero pressure. The minimum conductivity is Cahill's estimate of what vibrations alone would carry in the same solid fully disordered, at high temperature, and isn't the crystal's.", "An elastically stable crystal can still have unstable vibrations.", "The values leave out spin–orbit coupling.", "The remaining notes are on the crystal's structure and ground state.", "In our tests on compounds of Rh, Ir, Pd, Pt or Au with oxygen or a halogen, the gap in r²SCAN was typically 30 to 50% narrower than HSE06's, which may itself be too wide.", "With spin–orbit coupling a gap in r²SCAN is usually too narrow, so it needn't be nearer the real one than the gap without."], "values": {"bulk_modulus_GPa": 119, "shear_modulus_GPa": 62.9, "young_modulus_GPa": 160, "poisson_ratio": 0.28, "elastically_stable": true, "elastic_constants_GPa": {"C11": 184, "C12": 79.3, "C13": 73.8, "C33": 263, "C44": 68.5, "C14": 11.2}, "density_g_per_cm3": 6.76, "hydrostatic_bulk_modulus_GPa": 118, "bulk_modulus_bounds_GPa": [118, 121], "shear_modulus_bounds_GPa": [60.8, 64.9], "universal_anisotropy_index": 0.35, "bulk_over_shear_modulus": 1.9, "young_moduli_along_x_y_z_GPa": [139, 139, 222], "linear_compressibilities_along_x_y_z_per_TPa": [3.24, 3.24, 1.99], "longitudinal_sound_speed_km_per_s": 5.48, "transverse_sound_speed_km_per_s": 3.05, "mean_sound_speed_km_per_s": 3.4, "debye_temperature_K": 417, "minimum_lattice_thermal_conductivity_W_per_m_K": 1.1}, "structure": {"cell": {"a": 9.774, "c": 11.408}, "sites": [["Sr", "18e", 0.369, 0, 0.25], ["Y", "6a", 0, 0, 0.25], ["Ir", "6b", 0, 0, 0], ["O", "36f", 0.0224, 0.1793, 0.3869]], "relaxed_in": "r²SCAN", "starting_structure": "a guess, made by putting other elements into another crystal's structure, and relaxing or resizing it with learned potentials"}, "ground_state": {"method": "r²SCAN", "program": "dft", "energy_above_hull_meV_per_atom": 0, "magnetic_order": "none"}, "run_times": {"this_property": ["r²SCAN relaxation in a fixed cell for the elastic constants, 5 runs (22 atoms, 54 k-points, 4 steps): 14 to 24 s each on 16 vCPUs (AMD EPYC), summing to 92 s."]}}